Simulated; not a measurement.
{"film": "amorphous Ga–Zn oxide (Ga:Zn = 1:2)", "defect": "an added H₂ molecule", "series": "H₂ molecules in amorphous Ga–Zn oxide (Ga:Zn = 1:2), from site to site", "method": "Plane-wave PAW DFT in our DFT code, at the one k-point (¼, ¼, ¼) and at the film's own fixed lattice. r²SCAN found the structures, with the middle of a smooth cutoff at 330 eV in the searches and then at 540 eV. HSE06, DD-PBE0 and HISS are single points at those structures, at 510 eV. DD-PBE0 has 1/ε∞ = 0.302 of exact exchange, by the film's calculated ε∞, and HISS is a double range-separated hybrid. An even number of electrons was relaxed without spin, and then tested for a lower magnetic state in r²SCAN, but in the hybrids only at saddles with a narrow gap. \"HSE06, relaxed\" is no single point, but has each structure converged again in HSE06. At each charge DFT relaxed starting structures about the site, and for a full shell that stayed there a learned potential proposed more. The lowest form at the site was taken, which needn't be the lowest in the cell. Where hops were searched, it then settled, step by step, into any lower minimum that it reaches with its electrons kept, either over less than 0.2 eV or, if that minimum is no hop away, by a way no higher than its lowest hop. Values are for the settled form unless they say otherwise. Only intact H₂ was searched, and a split pair may lie lower. Its turning is treated as a harmonic vibration, which is crude in a wide void. A hop moves an O or H by over 1.5 Å to another site, or changes what an H is bonded to. It keeps any trapped electrons at every minimum and saddle on its way, and in r²SCAN has a barrier back of at least 0.15 eV. Its barrier is r²SCAN's highest saddle over the start, with no zero-point energy or correction for images. Where it has several, those within 0.1 eV of that one were tested too, and some lower ones, as where its prefactor is large. Its rate adds the waiting time over any of them that lengthens the wait by a quarter or more in some method. An untested one may still be the slowest. A rate is along that one way, and counts no time in any minimum but the start. A hop's end may fall further. A single hop may be undone, so these aren't the activation energies of diffusion. Climbing-image nudged elastic bands (NEBs) ran towards the likeliest neighbouring minima. A saddle was sought at each hump, and any that converged was relaxed down both sides, until saddles, or NEBs with no hump, joined the two ends, or a few rounds had run. The lowest hops found are given, with each sort of end in turn. Rates are from harmonic transition-state theory with quantum modes and no thermal expansion, times Skodje and Truhlar's tunnelling factor for a parabolic barrier. A prefactor is one saddle's rate divided by exp(−barrier/kT), so it includes the zero-point energy, which the barrier leaves out. Every method's rate has r²SCAN's prefactor, in which any other mode within 15 cm⁻¹ of zero counts as 15. The modes are the whole cell's, at the lower cutoff. Structures and charges are r²SCAN's. In, Ga and Zn count as bonded to O within 2.65, 2.35 and 2.5 Å, and to H within 2.45, 2.2 and 2.25. A bond to O is broken or made if it passes that by 0.15 Å on both sides. Coordinates are in Å from the O, the vacant site, the H or the middle of two H.", "film's_making": "The film is modelled by 7 cubic, periodic and stoichiometric cells of 156 atoms, with no surface and no hydrogen of their own. A learned potential cooled each from a melt, at 30 K/ps from 1,900 to 700 K, at no pressure. Most compositions were cooled more slowly, but those like this one then tend to crystallise. 1 more of this film's cells was dropped for beginning to crystallise. r²SCAN relaxed the cells to zero pressure, though a cube keeps a shear stress of about 1 GPa, and aged them: it put a vacancy (neutral, and +2) or a proton at each O, or a hydride beside each metal atom, relaxed, undid that and relaxed again, and kept any form that was over 0.04 eV lower with no O–O or metal–metal bond. A wider search can still find lower ones. A sputtered or ALD film isn't made so, and its structure may differ.", "known_errors": "At 34 sites r²SCAN's search was repeated with twice the effort and another seed. Of their 50 lowest barriers, 37 stayed within 0.05 eV. The rest moved by a median of 24%, and three several-fold, mostly as the defect began in another form. At the full cutoff and with opposite finite differences, 12 hops' r²SCAN prefactors moved by 0.08 of a decade (root mean square; 20%), but the harmonic approximation itself wasn't tested. Converged again in cells eight times as large, in r²SCAN at the lower cutoff, 61 barriers moved by 0.10 eV (root mean square; 12% of their mean), and most where the defect rearranges the film widely. Nine more had saddles whose filled level lay over r²SCAN's conduction edge or within 0.3 eV of it, and at least four of those ionised. Even with their electrons kept at the defect, the nine fell by 25% on average (17% in HSE06 at those structures), and two by over 75%. At the same structures, 31 r²SCAN barriers differed in VASP by 0.05 eV (root mean square; 6%). Against the RPA at the same structures, 36 barriers of defects with H were on average 12% lower in r²SCAN, and 7 to 8% in HSE06 and DD-PBE0, while HISS's scattered by 12%. For 24 of bare vacancies, the root mean square difference was 5% in HSE06 and DD-PBE0, 10% in r²SCAN and 14% in HISS.", "lab_check": "We found no measured barrier or rate that is known to be this defect's, so these values are unchecked. Models of films' anneals and transistors' drift that were built on like calculations have missed their tests against measurements.", "cell": {"atoms": "Ga24 Zn48 O84", "side_Å": 12.45, "film's_density_g/cm³": 5.14}, "site": "cell 2, site 140, an O that was chosen beside its cell's widest void", "charges": [{"charge": "0", "start": {"hydrogen_is": "H₂", "hydrogen": [{"nearest_O_Å": 2.257, "other_H_Å": 0.748, "Bader_charge_e": 0.0}, {"nearest_O_Å": 2.267, "other_H_Å": 0.748, "Bader_charge_e": -0.02}]}, "search": "33 relaxations at neighbouring places, 36 NEBs and 46 saddles", "hops": [{"hop": "H₂ moves to another place", "saddles_on_the_way": 1, "H_moves_Å": [3.59, 4.97], "film's_change": {"furthest_move": "Zn by 0.46 Å", "bonds_broken": "1 Zn–O"}, "saddle": {"its_unstable_mode_moves_most": "H", "hydrogen": [{"nearest_O_Å": 2.048, "other_H_Å": 0.746, "Bader_charge_e": 0.06}, {"nearest_O_Å": 2.191, "other_H_Å": 0.746, "Bader_charge_e": -0.09}], "atoms_within_3.5_Å_of_the_moving_H_xyz": "H 0.00 0.00 0.00; H -0.64 -0.08 0.37; O 0.74 -0.41 -2.02; Zn 1.70 -1.37 -0.56; Ga 1.36 1.43 1.32; O 2.30 -0.03 0.66; Zn -1.11 -1.17 -1.79; O -0.16 1.12 2.24; Zn 0.65 1.54 -1.91; O -2.32 -1.11 -0.21; O 0.97 2.45 -0.22; Zn -0.56 -0.65 2.86; Zn -1.86 -2.77 0.59; O -0.92 -3.11 -1.17; O -0.85 -2.50 2.28", "imaginary_wavenumber_cm⁻¹": 244}, "end": {"hydrogen_is": "H₂", "hydrogen": [{"nearest_O_Å": 2.234, "its_metals": "Zn at 2.08 Å (3 O)", "other_H_Å": 0.757, "Bader_charge_e": 0.0}, {"nearest_O_Å": 2.314, "its_metals": "Zn at 2.00 Å (3 O)", "other_H_Å": 0.757, "Bader_charge_e": 0.0}]}, "end_over_the_start_eV": {"r²SCAN": 0.35, "HSE06": 0.35, "DD-PBE0": 0.32, "HISS": 0.25, "HSE06, relaxed": 0.35}, "barrier_eV": {"r²SCAN": 0.63, "HSE06": 0.63, "DD-PBE0": 0.61, "HISS": 0.59, "HSE06, relaxed": 0.63}, "barrier's_range_across_methods": {"eV": 0.04, "percent_of_their_mean": 6}, "zero-point_change_eV": 0.01, "rates": {"100 °C": {"prefactor_THz": 3.5, "log10_of_the_rate_per_second": {"r²SCAN": 4.0, "HSE06": 4.1, "DD-PBE0": 4.3, "HISS": 4.5, "HSE06, relaxed": 4.0}, "range_in_decades": 0.5, "H's_rate_over_D's": 1.3}, "250 °C": {"prefactor_THz": 3.9, "log10_of_the_rate_per_second": {"r²SCAN": 6.5, "HSE06": 6.5, "DD-PBE0": 6.7, "HISS": 6.9, "HSE06, relaxed": 6.5}, "range_in_decades": 0.4, "H's_rate_over_D's": 1.4}, "400 °C": {"prefactor_THz": 4.2, "log10_of_the_rate_per_second": {"r²SCAN": 7.9, "HSE06": 7.9, "DD-PBE0": 8.0, "HISS": 8.2, "HSE06, relaxed": 7.9}, "range_in_decades": 0.3, "H's_rate_over_D's": 1.4}}}, {"hop": "from H₂ to one H on metal and a hydroxyl", "saddles_on_the_way": 2, "H_moves_Å": [1.29, 1.38], "film's_change": {"furthest_move": "Zn by 1.01 Å", "move_over_0.5_Å": "1 Zn and 1 Ga", "bonds_broken": "1 Ga–O and 1 Zn–O", "bonds_made": "1 Ga–O"}, "saddle": {"its_unstable_mode_moves_most": "H", "hydrogen": [{"nearest_O_Å": 1.237, "next_O_Å": 2.54, "between_those_O_Å": 2.9, "nearest_O's_metals": "Ga at 1.88 Å (4 O), Zn at 2.01 Å (4 O), Zn at 2.05 Å (4 O)", "other_H_Å": 1.015, "Bader_charge_e": 0.43}, {"nearest_O_Å": 2.249, "its_metals": "Zn at 1.80 Å (3 O)", "other_H_Å": 1.015, "Bader_charge_e": -0.42}], "atoms_within_3.5_Å_of_the_moving_H_xyz": "H 0.00 0.00 0.00; H -0.35 0.13 -0.94; O 0.55 -0.14 1.10; Ga 2.30 0.18 0.49; Zn 0.88 0.23 -2.26; O 1.97 1.24 -1.01; Zn 0.23 -1.94 1.94; Zn 0.29 1.49 2.32; O -1.29 -2.28 -0.95; Ga -2.52 -0.98 -1.03; O -2.89 0.03 0.45; O 1.01 2.96 1.18; Zn -2.40 -0.23 2.32; O 3.13 -1.34 -0.10; O 1.52 -1.58 -2.70", "imaginary_wavenumber_cm⁻¹": 809}, "end": {"hydrogen_is": "one H on metal and a hydroxyl", "hydrogen": [{"nearest_O_Å": 1.005, "next_O_Å": 2.64, "between_those_O_Å": 2.9, "nearest_O's_metals": "Ga at 1.92 Å (4 O), Zn at 2.06 Å (4 O), Zn at 2.11 Å (4 O)", "other_H_Å": 1.498, "Bader_charge_e": 0.58}, {"nearest_O_Å": 2.491, "its_metals": "Zn at 1.63 Å (3 O)", "other_H_Å": 1.498, "Bader_charge_e": -0.46}]}, "end_over_the_start_eV": {"r²SCAN": 0.59, "HSE06": 0.57, "DD-PBE0": 0.6, "HISS": 0.68, "HSE06, relaxed": 0.57}, "barrier_eV": {"r²SCAN": 0.76, "HSE06": 0.76, "DD-PBE0": 0.79, "HISS": 0.86, "HSE06, relaxed": 0.76}, "barrier's_range_across_methods": {"eV": 0.1, "percent_of_their_mean": 12}, "zero-point_change_eV": -0.04, "other_saddles_that_slow_it": [{"over_r²SCAN's_highest_eV": {"r²SCAN": -0.09, "HSE06": -0.11, "DD-PBE0": -0.11, "HISS": -0.1}, "imaginary_wavenumber_cm⁻¹": 75, "zero-point_change_eV": 0.05, "prefactor_THz": {"100 °C": 0.3, "250 °C": 0.34, "400 °C": 0.34}}], "rates": {"100 °C": {"prefactor_THz": 8.6, "log10_of_the_rate_per_second": {"r²SCAN": 2.3, "HSE06": 2.4, "DD-PBE0": 2.0, "HISS": 1.0, "HSE06, relaxed": 2.4}, "range_in_decades": 1.4, "H's_rate_over_D's": 1.6}, "250 °C": {"prefactor_THz": 4.0, "log10_of_the_rate_per_second": {"r²SCAN": 4.9, "HSE06": 5.0, "DD-PBE0": 4.7, "HISS": 4.0, "HSE06, relaxed": 5.0}, "range_in_decades": 1.0, "H's_rate_over_D's": 1.6}, "400 °C": {"prefactor_THz": 2.5, "log10_of_the_rate_per_second": {"r²SCAN": 6.3, "HSE06": 6.4, "DD-PBE0": 6.2, "HISS": 5.6, "HSE06, relaxed": 6.4}, "range_in_decades": 0.8, "H's_rate_over_D's": 1.5}}, "notes": ["Its rates, and H's over D's (in r²SCAN), count the other saddle given too, while the barrier and the prefactor beside them are those of r²SCAN's highest alone. A height over it is from single points at both saddles, as the search left them, with spin tested only at a narrow gap. Relaxed HSE06 takes HSE06's."]}, {"hop": "from H₂ to one H on metal and a hydroxyl", "saddles_on_the_way": 1, "H_moves_Å": [1.14, 1.05], "film's_change": {"furthest_move": "Zn by 0.92 Å", "move_over_0.5_Å": "1 Zn", "bonds_broken": "1 Zn–O"}, "saddle": {"its_unstable_mode_moves_most": "H", "hydrogen": [{"nearest_O_Å": 2.225, "its_metals": "Zn at 1.79 Å (3 O)", "other_H_Å": 1.034, "Bader_charge_e": -0.41}, {"nearest_O_Å": 1.215, "next_O_Å": 2.71, "between_those_O_Å": 2.94, "nearest_O's_metals": "Ga at 1.88 Å (4 O), Zn at 1.95 Å (4 O), Zn at 2.00 Å (5 O)", "other_H_Å": 1.034, "Bader_charge_e": 0.42}], "atoms_within_3.5_Å_of_the_moving_H_xyz": "H 0.00 0.00 0.00; H 0.48 -0.86 0.30; O -0.61 0.83 -0.65; Ga -0.78 -0.49 -1.98; Zn 1.81 -1.37 -0.78; Zn -2.12 1.53 0.35; Zn 0.56 2.37 -1.15; O -1.52 -1.92 -1.16; O 0.94 -0.87 -2.50; Zn 2.42 1.37 0.81; O -0.96 2.04 1.83; O 2.97 -0.53 0.53; O 2.41 1.50 -1.38; Ga -1.56 -2.73 0.50; O -1.92 -1.70 1.97", "imaginary_wavenumber_cm⁻¹": 872}, "end": {"hydrogen_is": "one H on metal and a hydroxyl", "hydrogen": [{"nearest_O_Å": 2.482, "its_metals": "Zn at 1.64 Å (3 O), Ga at 2.16 Å (4 O)", "other_H_Å": 1.885, "Bader_charge_e": -0.46}, {"nearest_O_Å": 0.979, "next_O_Å": 2.46, "between_those_O_Å": 2.7, "nearest_O's_metals": "Ga at 1.93 Å (4 O), Zn at 2.02 Å (4 O), Zn at 2.07 Å (5 O)", "other_H_Å": 1.885, "Bader_charge_e": 0.59}]}, "end_over_the_start_eV": {"r²SCAN": 0.76, "HSE06": 0.72, "DD-PBE0": 0.72, "HISS": 0.77, "HSE06, relaxed": 0.71}, "barrier_eV": {"r²SCAN": 0.94, "HSE06": 0.93, "DD-PBE0": 0.94, "HISS": 0.99, "HSE06, relaxed": 0.93}, "barrier's_range_across_methods": {"eV": 0.06, "percent_of_their_mean": 7}, "zero-point_change_eV": -0.01, "rates": {"100 °C": {"prefactor_THz": 17.0, "log10_of_the_rate_per_second": {"r²SCAN": 0.5, "HSE06": 0.6, "DD-PBE0": 0.5, "HISS": -0.2, "HSE06, relaxed": 0.6}, "range_in_decades": 0.8, "H's_rate_over_D's": 3.0}, "250 °C": {"prefactor_THz": 8.2, "log10_of_the_rate_per_second": {"r²SCAN": 3.9, "HSE06": 3.9, "DD-PBE0": 3.8, "HISS": 3.3, "HSE06, relaxed": 3.9}, "range_in_decades": 0.6, "H's_rate_over_D's": 2.5}, "400 °C": {"prefactor_THz": 5.3, "log10_of_the_rate_per_second": {"r²SCAN": 5.7, "HSE06": 5.7, "DD-PBE0": 5.7, "HISS": 5.3, "HSE06, relaxed": 5.7}, "range_in_decades": 0.5, "H's_rate_over_D's": 2.2}}}]}], "note_on_the_runs": "A run of rough relaxations has up to four, with the time of all and the steps of the longest.", "run_times": ["rough r²SCAN relaxations of a search, in our DFT code, 9 runs (158 atoms): 409 to 1,752 s each on 4 vCPUs (AMD EPYC, Intel Xeon).", "rough r²SCAN bands, with their saddles and descents, in our DFT code, 36 runs (158 atoms): 162 to 6,413 s each on 4 vCPUs (AMD EPYC, Intel Xeon).", "r²SCAN saddle search and single point, in our DFT code, 3 runs (158 atoms): 237 to 520 s each on 8 vCPUs (AMD EPYC, Intel Xeon).", "single points in HSE06, DD-PBE0, HISS, with the search for lower states, in our DFT code, 6 runs (158 atoms): 36 to 49 s each on one H100.", "HSE06 saddle search and single point, in our DFT code, 3 runs (158 atoms): 24 to 26 s each on one H100.", "r²SCAN relaxation and single point, in our DFT code, 3 runs (158 atoms): 125 to 280 s each on 8 vCPUs (AMD EPYC, Intel Xeon).", "HSE06 relaxation and single point, in our DFT code, 3 runs (158 atoms): 20 to 23 s each on one H100.", "the whole cell's rough r²SCAN force constants, by finite differences, in our DFT code, 5 runs (158 atoms): 151 to 169 s each on one H100.", "single points in r²SCAN, HSE06, DD-PBE0, HISS, with the search for lower states, in our DFT code, 2 runs (158 atoms): 40 to 58 s each on one H100."]}